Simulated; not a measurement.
{"formula": "PdGe2Te4", "space_group": "R-3m", "property": "plasma frequency and Fermi velocity", "method": {"name": "r²SCAN+rVV10", "program": "The DFT code and BoltzTraP2 26.3.1", "known_error": "In our tests on 28 metals, its plasma frequencies missed the measured ones by 13% in the median and were mostly too high, most of all in the magnets Fe and FeSn, at 1.7 and 2.6 times the measured."}, "notes": ["BoltzTraP2 interpolated the bands from 765 irreducible k-points. The sums over the Fermi surface are at 300 K, without spin–orbit coupling. The plasma frequency is Drude's, unscreened. All electrons are taken to have one mean free path λ, which isn't calculated. Correlations that make electrons heavier are left out."], "values": {"plasma_frequency_eV": 2.28, "rms_fermi_velocity_1e5_m_per_s": 3.27, "resistivity_times_mean_free_path_1e-16_ohm_m2": 36.2, "lowest_plasma_frequency_eV": 1.81, "highest_plasma_frequency_eV": 2.48, "resistivity_times_mean_free_path_along_best_axis_1e-16_ohm_m2": 33.9, "resistivity_times_mean_free_path_along_worst_axis_1e-16_ohm_m2": 41.7}, "structure": {"cell": {"a": 4.035, "c": 39.553}, "sites": [["Pd", "3a", 0, 0, 0], ["Ge", "6c", 0, 0, 0.2456], ["Te", "6c", 0, 0, 0.125], ["Te", "6c", 0, 0, 0.3686]], "relaxed_in": "r²SCAN+rVV10", "starting_structure": "a guess, made by putting other elements into another crystal's structure, and relaxing or resizing it with learned potentials"}, "ground_state": {"method": "r²SCAN+rVV10", "program": "dft", "energy_above_hull_meV_per_atom": 10, "magnetic_order": "none"}, "notes_on_the_results": {"notes": ["The plasma frequency is 2.48 eV in the ab plane and 1.81 along c, with a root mean square of 2.28. On their own k-mesh, these sums have 0.49 states per eV and atom at the Fermi level.", "The resistivity times λ is 33.9 × 10⁻¹⁶ Ω m² in the ab plane and 41.7 along c, with a harmonic mean of 36.2."]}, "run_times": {"this_property": ["r²SCAN+rVV10 single point with band energies (7 atoms, 256 k-points, bands at 49 k-points): 15 s on 4 vCPUs (AMD EPYC).", "r²SCAN+rVV10 single point with band energies, 6 runs (7 atoms, 256 k-points): from 9 s (bands at 111 k-points) to 24 s (bands at 765 k-points) on 16 vCPUs (AMD EPYC), summing to 92 s.", "BoltzTraP2, band interpolation and Boltzmann transport, 4 runs (7 atoms, 4 bands): from 3 s (49 irreducible k-points) to 5 s (765 irreducible k-points) on 4 vCPUs (Intel Xeon), summing to 15 s.", "Together these used 27 vCPU-minutes."]}}